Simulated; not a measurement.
{"property": "nucleation of a metal on a surface: a small cluster, flat against heaped", "metal": "In", "atoms": 4, "substrate": "Pt(111)", "series": ["In clusters on Pt(111), by the number of atoms", "Clusters of 4 atoms on Pt(111), by the metal", "Clusters of 4 In atoms, by the substrate"], "slab": "The slab was cut from the bulk crystal, and its lowest 32 atoms are held. Its cell has 64 atoms.", "method": "Plane-wave PAW DFT, with a dipole correction, a 3×3 k-mesh and 0.15 eV of Gaussian smearing, from which the energies are extrapolated to none. r²SCAN+rVV10 (cutoff 570 eV) chose the structures. RPBE (420 eV) and PBEsol (420 eV) relaxed those again wherever they give a value, with no wider search. Each of these has its own lattice constant. In the DFT code each final energy had a search for lower electronic states with collinear spins, which doesn't try every magnetic order. There is no spin–orbit, zero-point or thermal term, and no vibrations were calculated. The free atom is in each method's lowest state, which needn't be the real atom's.", "search": "The learned potentials PET-MAD-S v1.6.0 and PET-OMat-S v1.0.0 (with D3) relaxed 200 random, grown and altered starts, and any that split or came within 4.3 Å of its periodic image was dropped. r²SCAN+rVV10 at 450 eV on a 2×2 k-mesh shifted off Γ began to relax 17 of their low structures, and went on with 8, of which 4 had the full settings. A potential also chose some of the relaxations' steps, but every structure here ends on DFT's own forces (at most 0.06 eV/Å, or 0.08 in the other relaxed methods).", "definitions": "A cluster is heaped if an atom sits on top of others, or stands over 1.2 Å above one and clearly further from the slab, so an upright one counts. Any other is called flat, and can be tilted, puckered or even three-dimensional. Either may be a saddle. One under which a bond of the slab has parted counts apart, as reacted. Reactions, alloying and defects weren't searched for. But for their difference, the energies are of the lower of flat and heaped, and a positive binding is a gain.", "known_errors": "This method missed our own marks against measurements. In r²SCAN+rVV10, dimers' binding on metals had a median error of 47% (0.09 eV; always guessing the measured median gives 34%), too strong in 6 of 14, with the right sign in 10 of 11 changes over 0.1 eV. Lone atoms' binding, nearly all on metals, had a median error of 26% (0.53 eV; always guessing the measured median gives 15%), too strong in 21 of 26, with the right sign in 48 of 62 changes over 0.1 eV. Whether the flat cluster of six is the lower gave the observed wetting in 50 of 59 pairs, and wrongly said 'wets' in 9 and 'does not wet' in 0, while guessing that metals alone are wetted gets 50. No nitride, silica or passivated face was among these. A search of twice the effort from another seed, on 25 random pairs of this sort, ended over 0.1 eV lower for 8 of 129 structures and as much higher for 1 (by at most 1.2 eV, or 11% of that one's binding against free atoms). It found 6 forms that the first hadn't, and missed 3. With a denser mesh (and a metal one layer thicker) or a wider sheet, the binding per atom of 12 clusters of four against free atoms moved by at most 0.09 eV (2%). Heaped less flat moved by at most 0.11 eV (10% of its mean size), but for one case whose new search missed the lowest heap, by 2.0 eV.", "doubts": ["Some of these results are doubtful; see the notes after them."], "energies_eV": {"heaped less flat, for the whole cluster (positive if flat is lower)": {"r²SCAN+rVV10": 1.44, "RPBE": 1.05, "PBEsol": 1.24}, "binding per atom, against lone adatoms": {"r²SCAN+rVV10": -0.1, "RPBE": -0.14, "PBEsol": -0.1}, "binding of the last atom, against a lone adatom": {"r²SCAN+rVV10": -0.18, "RPBE": -0.26, "PBEsol": -0.18}, "binding per atom, against free atoms": {"r²SCAN+rVV10": 4.07, "RPBE": 3.12, "PBEsol": 3.95}, "binding against two clusters, of 2 and 2 atoms": {"r²SCAN+rVV10": -0.2, "RPBE": -0.31, "PBEsol": -0.2}}, "agreement_on_the_sign": {"heaped less flat, for the whole cluster (positive if flat is lower)": "all 3 methods agree", "binding per atom, against lone adatoms": "all 3 methods agree"}, "structures_in_r²SCAN+rVV10": {"surface_cell_ang": [[11.1, 0.0], [5.55, 9.62]], "flat": {"shape": "planar", "raised_atoms": 0, "distances_between_neighbours_ang": [3.24, 3.37, 3.43], "each_atom's_nearest_in_the_slab_ang": ["Pt 2.69, Pt 2.78, Pt 2.78", "Pt 2.66, Pt 2.81, Pt 2.81", "Pt 2.70, Pt 2.71, Pt 2.80", "Pt 2.67, Pt 2.73, Pt 2.86"], "heights_over_the_clean_slab's_highest_atom_but_H_ang": [2.29, 2.3, 2.27, 2.27], "largest_move_of_a_slab_atom_but_H_ang": 0.11, "bader_charge_e": 2.19, "atoms'_Hirshfeld_moments_muB": [0.0, 0.0, 0.0, 0.0], "moment_of_the_cell_muB": 0.0, "work_function_eV": 4.71, "binding_within_the_cluster_lifted_off_and_frozen_eV": 3.66, "binding_of_that_frozen_cluster_to_the_slab_eV": 12.64, "distance_to_its_periodic_image_ang": 4.8, "atoms_from_its_middle_ang": ["In -1.02 0.73 0.01", "In 1.72 -1.25 0.02", "In -3.92 -1.11 -0.01", "In 3.21 1.63 -0.01"], "nearest_slab_atoms_ang": ["Pt 1.75 -2.67 -2.23", "Pt 4.56 2.21 -2.24", "Pt -1.03 2.23 -2.23", "Pt -3.80 -2.66 -2.22", "Pt -5.20 -0.21 -2.22", "Pt 1.74 2.23 -2.22", "Pt 0.35 -0.23 -2.21", "Pt -2.42 -0.22 -2.20", "Pt 3.15 -0.23 -2.18"]}, "heaped": {"shape": "three-dimensional", "raised_atoms": 1, "distances_between_neighbours_ang": [3.04, 3.04, 3.04, 3.38, 3.38, 3.39], "each_atom's_nearest_in_the_slab_ang": ["Pt 2.59, Pt 2.81, Pt 2.81", "Pt 2.59, Pt 2.81, Pt 2.81", "Pt 2.59, Pt 2.81, Pt 2.81", "Pt 4.76"], "heights_over_the_clean_slab's_highest_atom_but_H_ang": [2.27, 2.27, 2.27, 4.6], "largest_move_of_a_slab_atom_but_H_ang": 0.13, "bader_charge_e": 1.81, "atoms'_Hirshfeld_moments_muB": [0.0, 0.0, 0.0, 0.0], "moment_of_the_cell_muB": 0.0, "work_function_eV": 4.5, "binding_within_the_cluster_lifted_off_and_frozen_eV": 4.71, "binding_of_that_frozen_cluster_to_the_slab_eV": 10.15, "distance_to_its_periodic_image_ang": 7.7, "atoms_from_its_middle_ang": ["In 1.69 0.98 -0.58", "In -1.69 0.98 -0.58", "In 0.00 -1.95 -0.58", "In 0.00 0.00 1.75"], "nearest_slab_atoms_ang": ["Pt 0.00 -3.27 -2.82", "Pt -2.83 1.63 -2.82", "Pt 2.83 1.64 -2.82", "Pt 1.42 -0.82 -2.73", "Pt 0.00 1.64 -2.73", "Pt -1.42 -0.82 -2.73"]}}, "lone_adatom": {"binding_against_the_free_atom_eV": {"r²SCAN+rVV10": 4.17, "RPBE": 3.26, "PBEsol": 4.05}, "in_r²SCAN+rVV10": {"each_atom's_nearest_in_the_slab_ang": ["Pt 2.72, Pt 2.72, Pt 2.72"], "heights_over_the_clean_slab's_highest_atom_but_H_ang": [2.22], "largest_move_of_a_slab_atom_but_H_ang": 0.07, "bader_charge_e": 0.66, "atoms'_Hirshfeld_moments_muB": [0.0], "moment_of_the_cell_muB": 0.0, "work_function_eV": 5.28}}, "free_atom's_unpaired_electrons": {"r²SCAN+rVV10": 1.0, "RPBE": 1.0, "PBEsol": 1.0}, "clean_slab_in_r²SCAN+rVV10": {"work_function_eV": 5.83}, "other_runs": "Those of the lone adatom, the clean slab and the other references are in this pair's record of two atoms, and each smaller cluster's in its own.", "notes_on_the_results": {"doubts": ["The program questioned the state or energy of the lone adatom in r²SCAN+rVV10 (unconfirmed_nonmagnetic_state), the flat cluster of 3 in r²SCAN+rVV10 (unconfirmed_nonmagnetic_state), the heaped cluster of 3 in r²SCAN+rVV10 (unconfirmed_nonmagnetic_state), the flat cluster in r²SCAN+rVV10 (unconfirmed_nonmagnetic_state), the heaped cluster in r²SCAN+rVV10 (unconfirmed_nonmagnetic_state) and the clean slab in r²SCAN+rVV10 (unconfirmed_nonmagnetic_state)."]}, "run_times": ["search for a cluster's structures on the learned potential PET-MAD-S v1.6.0 (68 atoms): 248 s on 8 vCPUs (Intel Xeon).", "search for a cluster's structures on the learned potential PET-OMat-S v1.0.0 (68 atoms): 173 s on 8 vCPUs (Intel Xeon).", "r²SCAN+rVV10 points of a first look at a cluster (first steps chosen on PET-MAD-S v1.6.0, corrected to them), in the DFT code, 13 runs (68 atoms): 17 to 32 s each on one H100.", "r²SCAN+rVV10 points of a first look at a cluster (first steps chosen on PET-OMat-S v1.0.0, corrected to them), in the DFT code, 4 runs (68 atoms): 15 to 20 s each on one H100.", "r²SCAN+rVV10 points that relax a cluster (first steps chosen on PET-MAD-S v1.6.0, corrected to them), in the DFT code, 2 runs (68 atoms): 36 to 48 s each on one H100.", "r²SCAN+rVV10 points that relax a cluster, with the search for lower states (first steps chosen on PET-MAD-S v1.6.0, corrected to them), in the DFT code, 4 runs (68 atoms): 76 to 81 s each on one H100.", "RPBE points that relax a cluster, with the search for lower states (first steps chosen on PET-MAD-S v1.6.0, corrected to them), in the DFT code, 2 runs (68 atoms): 31 to 38 s each on one H100.", "PBEsol points that relax a cluster, with the search for lower states (first steps chosen on PET-MAD-S v1.6.0, corrected to them), in the DFT code, 2 runs (68 atoms): 28 to 41 s each on one H100.", "r²SCAN+rVV10 single points of a cluster lifted off its slab, with the search for lower states, in the DFT code, 2 runs (4 atoms): 17 to 19 s each on one H100."]}